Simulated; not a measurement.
{"formula": "RbY2Cu3S5", "space_group": "Cmcm", "property": "band gap", "method": {"name": "HSE06, without phonons or spin–orbit coupling, but for the values that name the coupling", "program": "dft", "known_error": "In our tests on 80 compounds of Cu or Ag, HSE06 missed the measured gap by 0.35 eV on average, and was usually too narrow."}, "notes": ["Coordinates of k are in the reciprocal axes of the conventional cell."], "values": {"band_gap_eV": 2.47, "gap_type": "indirect, but nearly direct", "valence_top_at": "Γ", "conduction_bottom_at": "zone-boundary point k = (0, 1, 0)", "least_direct_gap_eV": 2.49, "least_direct_gap_at": "zone-boundary point k = (0, 1, 0)", "band_gap_with_spin_orbit_eV": 2.46}, "structure": {"cell": {"a": 3.94, "b": 13.875, "c": 16.548}, "sites": [["Rb", "4c", 0, 0.0655, 0.25], ["Y", "8f", 0, 0.1928, 0.5931], ["Cu", "4c", 0, 0.3455, 0.25], ["Cu", "8f", 0, 0.418, 0.537], ["S", "4c", 0, 0.7632, 0.25], ["S", "8f", 0, 0.1659, 0.0687], ["S", "8f", 0, 0.4386, 0.1136]], "relaxed_in": "r²SCAN", "starting_structure": "a guess, made by putting other elements into another crystal's structure, and relaxing or resizing it with learned potentials"}, "ground_state": {"method": "r²SCAN", "program": "dft", "energy_above_hull_meV_per_atom": 6, "band_gap_eV": 1.72, "magnetic_order": "none"}, "notes_on_the_results": {"notes": ["The gap with spin–orbit coupling is HSE06's, less the 0.01 eV that the coupling takes from the gap in r²SCAN on this structure."]}, "run_times": {"this_property": ["HSE06 single point with band energies (22 atoms, 24 k-points, bands at 5 k-points): 60 s on 16 vCPUs (Intel Xeon).", "r²SCAN+SOC single point with band energies (22 atoms, 24 k-points, with a search for the band edges over many further k-points): 19 s on 16 vCPUs (Intel Xeon).", "Together these used 21 vCPU-minutes.", "Of these, the runs added for a study of the band edges with spin–orbit coupling (methods run: r²SCAN+SOC) used 5.1 vCPU-minutes.", "A calculation may also rest on runs that weren't added for it."]}}